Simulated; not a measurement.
{"series": "Wet etching by HO₂⁻, as an oxidant, with 3 further water molecules: Si–GeH₃, with OH or F on the centre", "what_changes": "the number of F groups on the centre", "about": "These values are gathered from the members' own records, and the series may have further members that aren't given here. A pair of members is compared in the methods that have both. The methods disagree on it if two put it in opposite orders, each by more than any stated margin, and it's otherwise too close to tell if one is within that margin. Signs are counted likewise. A percentage is null where the mean size is within the margin. Agreement between methods doesn't show that they're right.", "quantities": [{"quantity": "the free-energy barrier at 25 °C, in kJ/mol, as the largest rise from the separate reactants, their complex or an intermediate", "methods_and_checks": ["Each cluster is a free molecule, whose name gives the bond that breaks after a dash, or as atoms 1 and 2 of its SMILES, and one step's rate isn't a film's etch rate. The functionals' values are def2-TZVPD single points by PySCF 2.15.1, in SMD water unless another continuum is named, on B3LYP-D4's structures, which a learned potential proposed, and with B3LYP-D4's vibrations. Any CCSD(T) is Psi4 1.11's DLPNO, with MP2's correction to the basis limit and ωB97M-V's solvation. The separate reactants are the cluster alone, and the etchant with its waters, each at 1 mol/L but for water, which is pure. Every method's barrier is along the path whose top is the lowest found by ωB97M-V, though it may start from a minimum beside that path, and every method's highest free energy is on that same path, which needn't be the lowest by the other methods. These calculations missed their check against measurements. ωB97M-V's barriers are 13 kJ/mol (17%) off on average for molecules in water, and order 49 of 53 clearly different pairs rightly, but its differences are about as far off as the measured ones are large. Against films' etch rates it's 27 kJ/mol (30%) off for Si, Ge and their compounds, and 44 (54%) too low for metals' oxides. It orders only 24 of 35 clear pairs of films rightly, and wrongly makes nitride faster than silica in dilute HF, and Ge slower than Si in H₂O₂.", "In our oxidations by peroxides, ωB97M-V is on average 14 kJ/mol (about 12% of the barrier) above CCSD(T) at 100 highest saddles whose O–O is over 1.7 Å, by up to 49, but on average level with it at 292 shorter ones. So a barrier with a long O–O is probably too high, and its choice between two mechanisms with unlike O–O lengths is unreliable.", "The products' complex is the lowest oxidised form that was found, which may lie further steps beyond the last saddle."], "members": [{"member": "Si(OH)₃–GeH₃", "note": "Oxidation in several steps.", "ωB97M-V": 39.3, "PBE0-D3(BJ)": 45.4, "r²SCAN-D4": 39.4, "LC-ωPBE-D3(BJ)": 63.8, "ωB97M-V in C-PCM": 39.3}, {"member": "Si(OH)₂F–GeH₃", "note": "Oxidation in several steps. Its record lists a doubt.", "ωB97M-V": 32.7, "PBE0-D3(BJ)": 35.5, "r²SCAN-D4": 29.8, "LC-ωPBE-D3(BJ)": 49.8, "ωB97M-V in C-PCM": 34.1}, {"member": "Si(OH)F₂–GeH₃", "note": "Oxidation in several steps. Its record lists a doubt.", "ωB97M-V": 47.3, "PBE0-D3(BJ)": 47.3, "r²SCAN-D4": 42.6, "LC-ωPBE-D3(BJ)": 50.1, "ωB97M-V in C-PCM": 51.2}, {"member": "SiF₃–GeH₃", "note": "Oxidation in several steps. Its record lists a doubt.", "ωB97M-V": 43.4, "PBE0-D3(BJ)": 37.0, "r²SCAN-D4": 30.7, "LC-ωPBE-D3(BJ)": 62.6, "ωB97M-V in C-PCM": 42.8}], "agreement": {"margin": 4.0, "all methods": {"on_each_member's_sign": {"agree": 4, "disagree": 0}, "on_each_pair's_order": {"agree": 1, "disagree": 3, "too_close_to_tell": 2}}, "PBE0-D3(BJ) against ωB97M-V": {"on_each_member's_sign": {"agree": 4, "disagree": 0}, "on_each_pair's_order": {"agree": 2, "disagree": 1, "too_close_to_tell": 3}, "mean_difference": 0.625, "mean_absolute_difference_as_percent_of_the_mean_size": 9.4, "mean_absolute_difference_in_changes_between_members_as_percent_of_their_mean_size": 84.1}, "r²SCAN-D4 against ωB97M-V": {"on_each_member's_sign": {"agree": 4, "disagree": 0}, "on_each_pair's_order": {"agree": 2, "disagree": 1, "too_close_to_tell": 3}, "mean_difference": -5.05, "mean_absolute_difference_as_percent_of_the_mean_size": 12.5, "mean_absolute_difference_in_changes_between_members_as_percent_of_their_mean_size": 83.9}, "LC-ωPBE-D3(BJ) against ωB97M-V": {"on_each_member's_sign": {"agree": 4, "disagree": 0}, "on_each_pair's_order": {"agree": 2, "disagree": 1, "too_close_to_tell": 3}, "mean_difference": 15.9, "mean_absolute_difference_as_percent_of_the_mean_size": 39.1, "mean_absolute_difference_in_changes_between_members_as_percent_of_their_mean_size": 140.3}, "ωB97M-V in C-PCM against ωB97M-V": {"on_each_member's_sign": {"agree": 4, "disagree": 0}, "on_each_pair's_order": {"agree": 4, "disagree": 0, "too_close_to_tell": 2}, "mean_difference": 1.18, "mean_absolute_difference_as_percent_of_the_mean_size": 3.6, "mean_absolute_difference_in_changes_between_members_as_percent_of_their_mean_size": 31.1}}}, {"quantity": "the path's highest free energy above the separate reactants at 25 °C, in kJ/mol", "methods_and_checks": ["Each cluster is a free molecule, whose name gives the bond that breaks after a dash, or as atoms 1 and 2 of its SMILES, and one step's rate isn't a film's etch rate. The functionals' values are def2-TZVPD single points by PySCF 2.15.1, in SMD water unless another continuum is named, on B3LYP-D4's structures, which a learned potential proposed, and with B3LYP-D4's vibrations. Any CCSD(T) is Psi4 1.11's DLPNO, with MP2's correction to the basis limit and ωB97M-V's solvation. The separate reactants are the cluster alone, and the etchant with its waters, each at 1 mol/L but for water, which is pure. Every method's barrier is along the path whose top is the lowest found by ωB97M-V, though it may start from a minimum beside that path, and every method's highest free energy is on that same path, which needn't be the lowest by the other methods. These calculations missed their check against measurements. ωB97M-V's barriers are 13 kJ/mol (17%) off on average for molecules in water, and order 49 of 53 clearly different pairs rightly, but its differences are about as far off as the measured ones are large. Against films' etch rates it's 27 kJ/mol (30%) off for Si, Ge and their compounds, and 44 (54%) too low for metals' oxides. It orders only 24 of 35 clear pairs of films rightly, and wrongly makes nitride faster than silica in dilute HF, and Ge slower than Si in H₂O₂.", "In our oxidations by peroxides, ωB97M-V is on average 14 kJ/mol (about 12% of the barrier) above CCSD(T) at 100 highest saddles whose O–O is over 1.7 Å, by up to 49, but on average level with it at 292 shorter ones. So a barrier with a long O–O is probably too high, and its choice between two mechanisms with unlike O–O lengths is unreliable.", "The products' complex is the lowest oxidised form that was found, which may lie further steps beyond the last saddle."], "members": [{"member": "Si(OH)₃–GeH₃", "ωB97M-V": 34.0, "PBE0-D3(BJ)": 36.0, "r²SCAN-D4": 27.0, "LC-ωPBE-D3(BJ)": 61.7, "ωB97M-V in C-PCM": 25.7}, {"member": "Si(OH)₂F–GeH₃", "ωB97M-V": 26.2, "PBE0-D3(BJ)": 23.0, "r²SCAN-D4": 15.6, "LC-ωPBE-D3(BJ)": 46.3, "ωB97M-V in C-PCM": 16.1}, {"member": "Si(OH)F₂–GeH₃", "ωB97M-V": 28.1, "PBE0-D3(BJ)": 25.1, "r²SCAN-D4": 18.6, "LC-ωPBE-D3(BJ)": 32.6, "ωB97M-V in C-PCM": 25.8}, {"member": "SiF₃–GeH₃", "ωB97M-V": 32.3, "PBE0-D3(BJ)": 37.0, "r²SCAN-D4": 30.7, "LC-ωPBE-D3(BJ)": 37.9, "ωB97M-V in C-PCM": 37.8}], "agreement": {"margin": 4.0, "all methods": {"on_each_member's_sign": {"agree": 4, "disagree": 0}, "on_each_pair's_order": {"agree": 2, "disagree": 3, "too_close_to_tell": 1}}, "PBE0-D3(BJ) against ωB97M-V": {"on_each_member's_sign": {"agree": 4, "disagree": 0}, "on_each_pair's_order": {"agree": 4, "disagree": 0, "too_close_to_tell": 2}, "mean_difference": 0.125, "mean_absolute_difference_as_percent_of_the_mean_size": 10.7, "mean_absolute_difference_in_changes_between_members_as_percent_of_their_mean_size": 104.0}, "r²SCAN-D4 against ωB97M-V": {"on_each_member's_sign": {"agree": 4, "disagree": 0}, "on_each_pair's_order": {"agree": 4, "disagree": 0, "too_close_to_tell": 2}, "mean_difference": -7.17, "mean_absolute_difference_as_percent_of_the_mean_size": 23.8, "mean_absolute_difference_in_changes_between_members_as_percent_of_their_mean_size": 106.9}, "LC-ωPBE-D3(BJ) against ωB97M-V": {"on_each_member's_sign": {"agree": 4, "disagree": 0}, "on_each_pair's_order": {"agree": 3, "disagree": 1, "too_close_to_tell": 2}, "mean_difference": 14.5, "mean_absolute_difference_as_percent_of_the_mean_size": 48.0, "mean_absolute_difference_in_changes_between_members_as_percent_of_their_mean_size": 304.7}, "ωB97M-V in C-PCM against ωB97M-V": {"on_each_member's_sign": {"agree": 4, "disagree": 0}, "on_each_pair's_order": {"agree": 3, "disagree": 0, "too_close_to_tell": 3}, "mean_difference": -3.8, "mean_absolute_difference_as_percent_of_the_mean_size": 21.7, "mean_absolute_difference_in_changes_between_members_as_percent_of_their_mean_size": 191.3}}}]}